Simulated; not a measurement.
{"formula": "Cs2RuTe3O12", "space_group": "R-3m", "property": "magnetic ordering temperature, exchange couplings and magnons", "method": {"name": "r²SCAN fit to collinear orders' energies, with a classical Monte Carlo", "program": "The DFT code and UppASD 6.0.2", "known_error": "On insulators in our tests, it came within a quarter of the measured ordering temperature for 8 of 17, and was mostly too high."}, "notes": ["The couplings are from the energies of collinear orders, with the relaxed crystal held. 6 runs were made, in cells of up to 36 atoms. The k-meshes have 32 to 36 points.", "The magnons are from linear spin-wave theory without anisotropy.", "The Curie–Weiss temperature is much rougher than an ordering temperature, and can have the wrong sign where couplings compete.", "A coupling's neighbours are the number of such pairs that an atom of its first site has, on average.", "With the same couplings, quantum spins S would have mean-field and Curie–Weiss temperatures (S + 1)/S times as large as these classical ones.", "The values leave out spin–orbit coupling.", "The remaining notes are on the crystal's structure and ground state.", "The magnetic orders were compared without spin–orbit coupling, which is strong on Ru, and can change which is lowest.", "r²SCAN can choose the wrong magnetic order, or give one to a crystal that really has none."], "caution": "The crystal's structure or ground state is in some doubt; see the notes after the results.", "values": {"neel_temperature_K": 46, "mean_field_temperature_K": 66, "curie_weiss_temperature_K": -75, "model_keeps_the_order": true, "magnon_bandwidth_meV": 18, "fastest_magnon_speed_km_per_s": 16, "slowest_magnon_speed_km_per_s": 7.4, "mean_spins_with_what_they_induce_μB": {"Ru": 2.0}, "chief_couplings": [{"pair": "Ru–Ru", "distance_Å": 7.15, "neighbours": 6, "spins": "opposed", "J_meV": -3.05}, {"pair": "Ru–Ru", "distance_Å": 7.27, "neighbours": 6, "spins": "parallel", "J_meV": -0.19}]}, "structure": {"cell": {"a": 7.27, "c": 17.356}, "sites": [["Cs", "6c", 0, 0, 0.3743], ["Ru", "3a", 0, 0, 0], ["Te", "9d", 0.5, 0, 0.5], ["O", "18h", 0.1296, 0.8704, 0.1897], ["O", "18h", 0.1333, 0.8667, 0.9399]], "relaxed_in": "r²SCAN", "starting_structure": "a guess, made by putting other elements into another crystal's structure, and relaxing or resizing it with learned potentials"}, "ground_state": {"method": "r²SCAN", "program": "dft", "energy_above_hull_meV_per_atom": 0, "magnetic_order": "antiferromagnetic"}, "notes_on_the_results": {"notes": ["They are fitted to E = −Σ J e·e over pairs of unit vectors, so a positive J favours parallel spins. There are 2 couplings, out to 7.3 Å, which take in those of longer bonds. The fit misses the energies by 0.16 meV per spin, where those energies span 18 meV per spin.", "All of one atom's couplings add up to: Ru +17.1 meV. In such a sum each counts as positive where it favours this order. In the model, parallel spins lie 18 meV per spin above this order, with the structure held.", "In the model this order is stable against every small turn, so no spiral, canting or other order lies lower.", "The remaining notes are on the crystal's structure and ground state.", "Without a U, the gap in r²SCAN of a compound with moments on an open d shell can be several times too narrow."]}, "run_times": {"this_property": ["r²SCAN single point, 6 runs (36 atoms, spin-polarised): from 14 s to 30 s (both of those: 32 k-points) on 16 vCPUs (Intel Xeon), summing to 1.9 min.", "UppASD, classical Heisenberg Monte Carlo temperature scan with the model's ground state and spin waves (2 spins and 12 couplings per cell, supercells of some thousands of spins): 17 s on 16 vCPUs (Intel Xeon).", "Together these used 35 vCPU-minutes."]}}